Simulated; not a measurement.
{"series": "The size of Co on a site of Ge in crystals with a gap, at the charge 0", "what_changes": "the host", "about": "These values are gathered from the members' own records, and the series may have further members that aren't given here. A pair of members is compared in the methods that have both. The methods disagree on it if two put it in opposite orders, each by more than any stated margin, and it's otherwise too close to tell if one is within that margin. Signs are counted likewise. A percentage is null where the mean size is within the margin. Agreement between methods doesn't show that they're right.", "quantities": [{"quantity": "the relaxation volume, in Å³", "methods_and_checks": ["Plane-wave PAW DFT, from supercells' stresses, with each method on its own lattice. Against measurements, and as a share of their mean size, HSE06 missed the volumes of 12 dopants in Si, Ge, GaAs and diamond by 20% on average, the pressure shifts of 16 levels in Si, Ge, GaAs and InP by 19%, and the traceless dipoles of 6 defects in Si and diamond by 26%, with every clear sign right. Most of those levels' shifts are largely the band's own. No other host was checked, and so no oxide or nitride."], "members": [{"member": "germanium", "note": "This volume may depend on the supercell."}, {"member": "rutile GeO2", "DD-r²SCAN": -1.9, "r²SCAN": -1.9}]}]}